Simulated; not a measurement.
{"series": "Solutes and the host's own atoms diffusing along the Σ5 (001) twist boundary of Mo (bcc)", "what_changes": "the moving element", "about": "These values are gathered from the members' own records, and the series may have further members that aren't given here. A pair of members is compared in the methods that have both. The methods disagree on it if two put it in opposite orders, each by more than any stated margin, and it's otherwise too close to tell if one is within that margin. Signs are counted likewise. A percentage is null where the mean size is within the margin. Agreement between methods doesn't show that they're right.", "quantities": [{"quantity": "activation energy in the easiest direction, in eV", "methods_and_checks": [{"for": ["H", "B", "C", "N", "O", "F", "Mg", "Al", "Si", "P", "S", "Cl", "Ti", "Ni", "Cu", "Zn", "Nb", "Mo's own atoms", "Ru", "Sn", "Ta", "W", "Re"], "about": "r²SCAN forms and saddles in the DFT code, from a learned potential's search, with the other methods as single points on those structures, scaled to their own lattices. They're at 0 K, with one defect in a small periodic cell. Each activation energy counts from the lowest state in its own cell, so a boundary that binds the mover can have a higher one than the crystal and still carry more. H, B, C, N and O were made to travel only as interstitials. This sort missed its lab check, of activation energies in metals. Differences between guests in one metal were off by 0.41 eV, or 148% of their measured size. Differences between metals' self-diffusion were off by 0.50 eV, or 54% of their measured size. Most guests' measurements are of the triple product, which includes segregation, and were compared with the route's top over the guest in the perfect crystal. The median of three of our higher-energy boundaries stood for a polycrystal. Each was taken in its easiest direction, though a real polycrystal needs the harder ones too."}, {"for": ["Mn"], "about": "r²SCAN forms and saddles in the DFT code, from a learned potential's search, with the other methods as single points on those structures, scaled to their own lattices. They're at 0 K, with one defect in a small periodic cell. Each activation energy counts from the lowest state in its own cell, so a boundary that binds the mover can have a higher one than the crystal and still carry more. H, B, C, N and O were made to travel only as interstitials. This sort missed its lab check, of activation energies in metals. Differences between guests in one metal were off by 0.41 eV, or 148% of their measured size. Differences between metals' self-diffusion were off by 0.50 eV, or 54% of their measured size. Most guests' measurements are of the triple product, which includes segregation, and were compared with the route's top over the guest in the perfect crystal. The median of three of our higher-energy boundaries stood for a polycrystal. Each was taken in its easiest direction, though a real polycrystal needs the harder ones too."}], "members": [{"member": "H", "r²SCAN": 0.37, "PBEsol": 0.42, "RPBE": 0.35}, {"member": "B", "r²SCAN": 1.88, "PBEsol": 1.81, "RPBE": 1.77}, {"member": "C", "r²SCAN": 1.94, "PBEsol": 1.92, "RPBE": 1.81}, {"member": "N", "r²SCAN": 1.77, "PBEsol": 1.71, "RPBE": 1.57}, {"member": "O", "r²SCAN": 1.06, "PBEsol": 1.02, "RPBE": 0.88}, {"member": "F", "r²SCAN": 0.7, "PBEsol": 0.63, "RPBE": 0.61}, {"member": "Mg", "r²SCAN": 2.65, "PBEsol": 2.67, "RPBE": 2.5}, {"member": "Al", "r²SCAN": 2.55, "PBEsol": 2.67, "RPBE": 2.45}, {"member": "Si", "r²SCAN": 2.35, "PBEsol": 2.5, "RPBE": 2.28}, {"member": "P", "r²SCAN": 1.6, "PBEsol": 1.57, "RPBE": 1.37}, {"member": "S", "r²SCAN": 1.51, "PBEsol": 1.43, "RPBE": 1.42}, {"member": "Cl", "r²SCAN": 1.45, "PBEsol": 1.47, "RPBE": 1.3}, {"member": "Ti", "r²SCAN": 2.57, "PBEsol": 2.68, "RPBE": 2.52}, {"member": "Mn", "r²SCAN": 2.56, "PBEsol": 2.59, "RPBE": 2.53}, {"member": "Ni", "r²SCAN": 2.48, "PBEsol": 2.51, "RPBE": 2.34}, {"member": "Cu", "r²SCAN": 2.45, "PBEsol": 2.62, "RPBE": 2.4}, {"member": "Zn", "r²SCAN": 2.42, "PBEsol": 2.51, "RPBE": 2.28}, {"member": "Nb", "r²SCAN": 2.86, "PBEsol": 2.96, "RPBE": 2.75}, {"member": "Mo's own atoms", "r²SCAN": 1.89, "PBEsol": 1.94, "RPBE": 1.81}, {"member": "Ru", "r²SCAN": 2.79, "PBEsol": 2.92, "RPBE": 2.69}, {"member": "Sn", "r²SCAN": 2.5, "PBEsol": 2.65, "RPBE": 2.44}, {"member": "Ta", "r²SCAN": 2.87, "PBEsol": 2.98, "RPBE": 2.78}, {"member": "W", "r²SCAN": 2.6, "PBEsol": 2.64, "RPBE": 2.44}, {"member": "Re", "r²SCAN": 2.63, "PBEsol": 2.77, "RPBE": 2.55}], "agreement": {"margin": 0.05, "PBEsol against r²SCAN": {"on_each_member's_sign": {"agree": 24, "disagree": 0}, "on_each_pair's_order": {"agree": 244, "disagree": 1, "too_close_to_tell": 31}, "mean_difference": 0.0475, "mean_absolute_difference_as_percent_of_the_mean_size": 3.7, "mean_absolute_difference_in_changes_between_members_as_percent_of_their_mean_size": 12.3}, "RPBE against r²SCAN": {"on_each_member's_sign": {"agree": 24, "disagree": 0}, "on_each_pair's_order": {"agree": 248, "disagree": 0, "too_close_to_tell": 28}, "mean_difference": -0.109, "mean_absolute_difference_as_percent_of_the_mean_size": 5.2, "mean_absolute_difference_in_changes_between_members_as_percent_of_their_mean_size": 8.0}}}, {"quantity": "segregation energy of the lowest state, in eV (negative where it's bound)", "methods_and_checks": [{"for": ["H", "B", "C", "N", "O", "F", "Mg", "Al", "Si", "P", "S", "Cl", "Ti", "Ni", "Cu", "Zn", "Nb", "Ru", "Sn", "Ta", "W", "Re"], "about": "r²SCAN forms and saddles in the DFT code, from a learned potential's search, with the other methods as single points on those structures, scaled to their own lattices. They're at 0 K, with one defect in a small periodic cell. Each activation energy counts from the lowest state in its own cell, so a boundary that binds the mover can have a higher one than the crystal and still carry more. H, B, C, N and O were made to travel only as interstitials. This sort missed its lab check, of activation energies in metals. Differences between guests in one metal were off by 0.41 eV, or 148% of their measured size. Differences between metals' self-diffusion were off by 0.50 eV, or 54% of their measured size. Most guests' measurements are of the triple product, which includes segregation, and were compared with the route's top over the guest in the perfect crystal. The median of three of our higher-energy boundaries stood for a polycrystal. Each was taken in its easiest direction, though a real polycrystal needs the harder ones too."}, {"for": ["Mn"], "about": "r²SCAN forms and saddles in the DFT code, from a learned potential's search, with the other methods as single points on those structures, scaled to their own lattices. They're at 0 K, with one defect in a small periodic cell. Each activation energy counts from the lowest state in its own cell, so a boundary that binds the mover can have a higher one than the crystal and still carry more. H, B, C, N and O were made to travel only as interstitials. This sort missed its lab check, of activation energies in metals. Differences between guests in one metal were off by 0.41 eV, or 148% of their measured size. Differences between metals' self-diffusion were off by 0.50 eV, or 54% of their measured size. Most guests' measurements are of the triple product, which includes segregation, and were compared with the route's top over the guest in the perfect crystal. The median of three of our higher-energy boundaries stood for a polycrystal. Each was taken in its easiest direction, though a real polycrystal needs the harder ones too."}], "members": [{"member": "H", "r²SCAN": -0.91, "PBEsol": -0.96, "RPBE": -0.86}, {"member": "B", "r²SCAN": -3.45, "PBEsol": -3.37, "RPBE": -3.17}, {"member": "C", "r²SCAN": -2.97, "PBEsol": -2.88, "RPBE": -2.69}, {"member": "N", "r²SCAN": -2.69, "PBEsol": -2.6, "RPBE": -2.43}, {"member": "O", "note": "For O as an interstitial, in the perfect crystal: its path is nearly flat, and in r²SCAN, PBEsol and RPBE the point that the search took for its top lies under its lowest form, so the energies count from that point, and the barrier is the size of their difference.", "r²SCAN": -2.7, "PBEsol": -2.58, "RPBE": -2.39}, {"member": "F", "r²SCAN": -2.46, "PBEsol": -2.28, "RPBE": -2.14}, {"member": "Mg", "r²SCAN": -0.33, "PBEsol": -0.26, "RPBE": -0.3}, {"member": "Al", "r²SCAN": -0.28, "PBEsol": -0.21, "RPBE": -0.23}, {"member": "Si", "r²SCAN": -0.97, "PBEsol": -0.8, "RPBE": -0.87}, {"member": "P", "r²SCAN": -1.78, "PBEsol": -1.51, "RPBE": -1.58}, {"member": "S", "r²SCAN": -2.68, "PBEsol": -2.33, "RPBE": -2.38}, {"member": "Cl", "r²SCAN": -2.17, "PBEsol": -1.88, "RPBE": -1.79}, {"member": "Ti", "r²SCAN": 0.12, "PBEsol": 0.18, "RPBE": 0.12}, {"member": "Mn", "r²SCAN": -0.44, "PBEsol": -0.75, "RPBE": -0.57}, {"member": "Ni", "r²SCAN": -1.27, "PBEsol": -1.2, "RPBE": -1.1}, {"member": "Cu", "r²SCAN": -0.88, "PBEsol": -0.8, "RPBE": -0.73}, {"member": "Zn", "r²SCAN": -0.56, "PBEsol": -0.48, "RPBE": -0.45}, {"member": "Nb", "r²SCAN": -0.16, "PBEsol": -0.11, "RPBE": -0.12}, {"member": "Ru", "r²SCAN": -1.13, "PBEsol": -1.09, "RPBE": -1.06}, {"member": "Sn", "r²SCAN": -0.7, "PBEsol": -0.69, "RPBE": -0.71}, {"member": "Ta", "r²SCAN": -0.06, "PBEsol": -0.04, "RPBE": -0.05}, {"member": "W", "r²SCAN": 0.03, "PBEsol": 0.03, "RPBE": 0.03}, {"member": "Re", "r²SCAN": -0.41, "PBEsol": -0.44, "RPBE": -0.42}], "agreement": {"margin": 0.05, "PBEsol against r²SCAN": {"on_each_member's_sign": {"agree": 21, "disagree": 0, "too_close_to_tell": 2}, "on_each_pair's_order": {"agree": 239, "disagree": 3, "too_close_to_tell": 11}, "mean_difference": 0.0783, "mean_absolute_difference_as_percent_of_the_mean_size": 8.9, "mean_absolute_difference_in_changes_between_members_as_percent_of_their_mean_size": 10.6}, "RPBE against r²SCAN": {"on_each_member's_sign": {"agree": 21, "disagree": 0, "too_close_to_tell": 2}, "on_each_pair's_order": {"agree": 242, "disagree": 1, "too_close_to_tell": 10}, "mean_difference": 0.129, "mean_absolute_difference_as_percent_of_the_mean_size": 11.2, "mean_absolute_difference_in_changes_between_members_as_percent_of_their_mean_size": 12.6}}}, {"quantity": "activation energy in the easiest direction less the perfect crystal's, in eV", "methods_and_checks": [{"for": ["H", "B", "C", "N", "O", "F", "Mg", "Al", "Si", "P", "S", "Cl", "Ti", "Ni", "Cu", "Zn", "Nb", "Mo's own atoms", "Ru", "Sn", "Ta", "W", "Re"], "about": "r²SCAN forms and saddles in the DFT code, from a learned potential's search, with the other methods as single points on those structures, scaled to their own lattices. They're at 0 K, with one defect in a small periodic cell. Each activation energy counts from the lowest state in its own cell, so a boundary that binds the mover can have a higher one than the crystal and still carry more. H, B, C, N and O were made to travel only as interstitials. This sort missed its lab check, of activation energies in metals. Differences between guests in one metal were off by 0.41 eV, or 148% of their measured size. Differences between metals' self-diffusion were off by 0.50 eV, or 54% of their measured size. Most guests' measurements are of the triple product, which includes segregation, and were compared with the route's top over the guest in the perfect crystal. The median of three of our higher-energy boundaries stood for a polycrystal. Each was taken in its easiest direction, though a real polycrystal needs the harder ones too."}, {"for": ["Mn"], "about": "r²SCAN forms and saddles in the DFT code, from a learned potential's search, with the other methods as single points on those structures, scaled to their own lattices. They're at 0 K, with one defect in a small periodic cell. Each activation energy counts from the lowest state in its own cell, so a boundary that binds the mover can have a higher one than the crystal and still carry more. H, B, C, N and O were made to travel only as interstitials. This sort missed its lab check, of activation energies in metals. Differences between guests in one metal were off by 0.41 eV, or 148% of their measured size. Differences between metals' self-diffusion were off by 0.50 eV, or 54% of their measured size. Most guests' measurements are of the triple product, which includes segregation, and were compared with the route's top over the guest in the perfect crystal. The median of three of our higher-energy boundaries stood for a polycrystal. Each was taken in its easiest direction, though a real polycrystal needs the harder ones too."}], "members": [{"member": "H", "r²SCAN": 0.2, "PBEsol": 0.25, "RPBE": 0.19}, {"member": "B", "r²SCAN": 0.59, "PBEsol": 0.57, "RPBE": 0.57}, {"member": "C", "r²SCAN": 0.62, "PBEsol": 0.59, "RPBE": 0.57}, {"member": "N", "r²SCAN": 0.98, "PBEsol": 0.92, "RPBE": 0.89}, {"member": "O", "note": "For O as an interstitial, in the perfect crystal: its path is nearly flat, and in r²SCAN, PBEsol and RPBE the point that the search took for its top lies under its lowest form, so the energies count from that point, and the barrier is the size of their difference.", "r²SCAN": 1.03, "PBEsol": 0.95, "RPBE": 0.78}, {"member": "F", "r²SCAN": 0.13, "PBEsol": -0.02, "RPBE": -0.1}, {"member": "Mg", "r²SCAN": -1.67, "PBEsol": -1.47, "RPBE": -1.36}, {"member": "Al", "r²SCAN": -1.9, "PBEsol": -1.6, "RPBE": -1.53}, {"member": "Si", "r²SCAN": -1.89, "PBEsol": -1.57, "RPBE": -1.51}, {"member": "P", "r²SCAN": -2.44, "PBEsol": -2.33, "RPBE": -2.25}, {"member": "S", "r²SCAN": -1.38, "PBEsol": -1.69, "RPBE": -1.33}, {"member": "Cl", "r²SCAN": -1.62, "PBEsol": -1.69, "RPBE": -1.7}, {"member": "Ti", "r²SCAN": -1.99, "PBEsol": -1.71, "RPBE": -1.57}, {"member": "Mn", "r²SCAN": -1.8, "PBEsol": -1.42, "RPBE": -1.3}, {"member": "Ni", "r²SCAN": -1.56, "PBEsol": -1.35, "RPBE": -1.29}, {"member": "Cu", "r²SCAN": -1.78, "PBEsol": -1.43, "RPBE": -1.4}, {"member": "Zn", "r²SCAN": -1.94, "PBEsol": -1.67, "RPBE": -1.63}, {"member": "Nb", "r²SCAN": -1.58, "PBEsol": -1.3, "RPBE": -1.23}, {"member": "Mo's own atoms", "r²SCAN": -2.52, "PBEsol": -2.28, "RPBE": -2.14}, {"member": "Ru", "r²SCAN": -1.14, "PBEsol": -0.84, "RPBE": -0.8}, {"member": "Sn", "r²SCAN": -1.66, "PBEsol": -1.34, "RPBE": -1.27}, {"member": "Ta", "r²SCAN": -1.62, "PBEsol": -1.32, "RPBE": -1.24}, {"member": "W", "r²SCAN": -2.12, "PBEsol": -1.83, "RPBE": -1.77}, {"member": "Re", "r²SCAN": -1.95, "PBEsol": -1.54, "RPBE": -1.5}], "agreement": {"margin": 0.05, "PBEsol against r²SCAN": {"on_each_member's_sign": {"agree": 23, "disagree": 0, "too_close_to_tell": 1}, "on_each_pair's_order": {"agree": 230, "disagree": 15, "too_close_to_tell": 31}, "mean_difference": 0.162, "mean_absolute_difference_as_percent_of_the_mean_size": 14.8, "mean_absolute_difference_in_changes_between_members_as_percent_of_their_mean_size": 18.5}, "RPBE against r²SCAN": {"on_each_member's_sign": {"agree": 23, "disagree": 1}, "on_each_pair's_order": {"agree": 234, "disagree": 12, "too_close_to_tell": 30}, "mean_difference": 0.212, "mean_absolute_difference_as_percent_of_the_mean_size": 18.1, "mean_absolute_difference_in_changes_between_members_as_percent_of_their_mean_size": 21.6}}}, {"quantity": "activation energy of that mover's dilute flux in the easiest direction less the perfect crystal's, in eV (with the segregation energy counted)", "methods_and_checks": [{"for": ["H", "B", "C", "N", "O", "F", "Mg", "Al", "Si", "P", "S", "Cl", "Ti", "Ni", "Cu", "Zn", "Nb", "Ru", "Sn", "Ta", "W", "Re"], "about": "r²SCAN forms and saddles in the DFT code, from a learned potential's search, with the other methods as single points on those structures, scaled to their own lattices. They're at 0 K, with one defect in a small periodic cell. Each activation energy counts from the lowest state in its own cell, so a boundary that binds the mover can have a higher one than the crystal and still carry more. H, B, C, N and O were made to travel only as interstitials. This sort missed its lab check, of activation energies in metals. Differences between guests in one metal were off by 0.41 eV, or 148% of their measured size. Differences between metals' self-diffusion were off by 0.50 eV, or 54% of their measured size. Most guests' measurements are of the triple product, which includes segregation, and were compared with the route's top over the guest in the perfect crystal. The median of three of our higher-energy boundaries stood for a polycrystal. Each was taken in its easiest direction, though a real polycrystal needs the harder ones too."}, {"for": ["Mn"], "about": "r²SCAN forms and saddles in the DFT code, from a learned potential's search, with the other methods as single points on those structures, scaled to their own lattices. They're at 0 K, with one defect in a small periodic cell. Each activation energy counts from the lowest state in its own cell, so a boundary that binds the mover can have a higher one than the crystal and still carry more. H, B, C, N and O were made to travel only as interstitials. This sort missed its lab check, of activation energies in metals. Differences between guests in one metal were off by 0.41 eV, or 148% of their measured size. Differences between metals' self-diffusion were off by 0.50 eV, or 54% of their measured size. Most guests' measurements are of the triple product, which includes segregation, and were compared with the route's top over the guest in the perfect crystal. The median of three of our higher-energy boundaries stood for a polycrystal. Each was taken in its easiest direction, though a real polycrystal needs the harder ones too."}], "members": [{"member": "H", "r²SCAN": -0.71, "PBEsol": -0.71, "RPBE": -0.67}, {"member": "B", "r²SCAN": -2.86, "PBEsol": -2.79, "RPBE": -2.61}, {"member": "C", "r²SCAN": -2.35, "PBEsol": -2.3, "RPBE": -2.12}, {"member": "N", "r²SCAN": -1.71, "PBEsol": -1.69, "RPBE": -1.54}, {"member": "O", "note": "For O as an interstitial, in the perfect crystal: its path is nearly flat, and in r²SCAN, PBEsol and RPBE the point that the search took for its top lies under its lowest form, so the energies count from that point, and the barrier is the size of their difference.", "r²SCAN": -1.67, "PBEsol": -1.63, "RPBE": -1.61}, {"member": "F", "r²SCAN": -2.33, "PBEsol": -2.3, "RPBE": -2.25}, {"member": "Mg", "r²SCAN": -2.0, "PBEsol": -1.74, "RPBE": -1.67}, {"member": "Al", "r²SCAN": -2.18, "PBEsol": -1.81, "RPBE": -1.77}, {"member": "Si", "r²SCAN": -2.85, "PBEsol": -2.37, "RPBE": -2.38}, {"member": "P", "r²SCAN": -4.22, "PBEsol": -3.84, "RPBE": -3.83}, {"member": "S", "r²SCAN": -4.05, "PBEsol": -4.02, "RPBE": -3.71}, {"member": "Cl", "r²SCAN": -3.79, "PBEsol": -3.58, "RPBE": -3.49}, {"member": "Ti", "r²SCAN": -1.88, "PBEsol": -1.53, "RPBE": -1.45}, {"member": "Mn", "r²SCAN": -2.24, "PBEsol": -2.17, "RPBE": -1.87}, {"member": "Ni", "r²SCAN": -2.84, "PBEsol": -2.55, "RPBE": -2.39}, {"member": "Cu", "r²SCAN": -2.67, "PBEsol": -2.24, "RPBE": -2.14}, {"member": "Zn", "r²SCAN": -2.5, "PBEsol": -2.15, "RPBE": -2.08}, {"member": "Nb", "r²SCAN": -1.74, "PBEsol": -1.41, "RPBE": -1.35}, {"member": "Ru", "r²SCAN": -2.27, "PBEsol": -1.93, "RPBE": -1.86}, {"member": "Sn", "r²SCAN": -2.37, "PBEsol": -2.03, "RPBE": -1.98}, {"member": "Ta", "r²SCAN": -1.68, "PBEsol": -1.36, "RPBE": -1.3}, {"member": "W", "r²SCAN": -2.09, "PBEsol": -1.8, "RPBE": -1.74}, {"member": "Re", "r²SCAN": -2.36, "PBEsol": -1.98, "RPBE": -1.92}], "agreement": {"margin": 0.05, "PBEsol against r²SCAN": {"on_each_member's_sign": {"agree": 23, "disagree": 0}, "on_each_pair's_order": {"agree": 224, "disagree": 10, "too_close_to_tell": 19}, "mean_difference": 0.236, "mean_absolute_difference_as_percent_of_the_mean_size": 9.8, "mean_absolute_difference_in_changes_between_members_as_percent_of_their_mean_size": 20.4}, "RPBE against r²SCAN": {"on_each_member's_sign": {"agree": 23, "disagree": 0}, "on_each_pair's_order": {"agree": 229, "disagree": 5, "too_close_to_tell": 19}, "mean_difference": 0.332, "mean_absolute_difference_as_percent_of_the_mean_size": 13.8, "mean_absolute_difference_in_changes_between_members_as_percent_of_their_mean_size": 16.8}}}]}